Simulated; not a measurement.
{"material": "amorphous Ge₂₉Si₉Te₄₇.₇Se₁₄.₃", "family": "chalcogenide glasses", "design": {"Ge": 29, "As": 0, "Sb": 0, "Si": 9, "Ga": 0, "chalcogens": {"Te": 77, "Se": 23}}, "nominal_atomic_percent": {"Ge": 29, "Si": 9, "Te": 47.74, "Se": 14.26}, "method": "One small cell of this glass, which a learned potential quenched from the melt. r²SCAN-D3 in the DFT code relaxed the atoms without spin, in a cell whose volume the potential had set, and HSE06 was run on the result. A gap lies between a cell's highest filled and lowest empty levels at Γ. The gap without tail states leaves about four orbitals per hundred atoms out of each band. The formation energy is from the elements' crystals, with no correction. The quench is many orders of magnitude faster than any real melt's, and the glass has no hydrogen or pores, so a deposited film may be denser or lighter. This composition may crystallise or unmix when it is really melted. In tests r²SCAN-D3 lowered the potential's resting cells by 20 to 75 meV/atom, so the potential's structures are approximate.", "check_against_measurements": "None of these values has been checked against measurements.", "atoms_in_the_cell": {"Ge": 23, "Se": 11, "Si": 7, "Te": 38}, "shows_crystalline_order": false, "formation_energy_ev_per_atom": -0.023, "r2scan_gap_ev": 0.867, "r2scan_gap_without_tail_states_ev": 1.2, "hse06_gap_ev": 1.201, "hse06_gap_without_tail_states_ev": 1.569, "relaxation": {"converged": true, "steps": 17, "energy_change_ev": -2.311, "largest_force_left_ev_per_angstrom": 0.054}, "structure_from_the_learned_potential": {"cubic_cell_side_angstrom": 13.784, "positions_angstrom": {"Ge": [[1.12, 3.431, 0.658], [11.889, 0.004, 0.831], [0.72, 11.278, 5.757], [11.492, 3.731, 13.749], [12.261, 11.133, 11.808], [11.85, 10.198, 2.669], [12.677, 7.45, 10.364], [9.592, 1.322, 8.73], [3.936, 10.413, 3.699], [10.106, 8.145, 0.269], [2.046, 13.766, 0.812], [6.492, 2.154, 7.535], [6.862, 8.361, 9.295], [4.113, 0.023, 13.199], [2.054, 5.218, 11.233], [13.624, 11.693, 3.495], [2.63, 2.84, 5.272], [1.789, 7.103, 4.029], [13.372, 4.416, 8.306], [4.388, 4.622, 13.589], [2.154, 7.514, 0.22], [7.379, 12.863, 0.194], [6.333, 2.411, 2.991]], "Se": [[13.308, 6.569, 5.208], [1.832, 13.316, 6.414], [10.986, 13.197, 9.819], [5.848, 7.007, 7.574], [9.857, 6.343, 4.048], [5.094, 11.573, 13.698], [7.373, 0.223, 8.567], [7.85, 12.033, 11.441], [2.544, 5.308, 1.473], [3.789, 6.659, 12.135], [2.777, 3.127, 12.268]], "Si": [[0.153, 0.672, 7.463], [6.773, 5.254, 8.697], [7.925, 10.282, 3.087], [8.778, 4.842, 2.683], [11.99, 13.084, 7.803], [5.665, 11.623, 11.424], [12.059, 6.189, 3.372]], "Te": [[5.109, 3.463, 9.334], [0.965, 8.937, 9.722], [10.667, 8.905, 11.318], [1.047, 10.144, 12.164], [9.268, 5.348, 0.218], [9.972, 1.465, 13.732], [4.035, 8.147, 2.206], [7.371, 12.7, 3.006], [6.772, 11.162, 6.71], [12.628, 0.3, 3.309], [7.823, 6.379, 10.684], [3.447, 5.394, 5.345], [5.125, 1.446, 5.409], [12.444, 10.67, 7.234], [8.666, 9.922, 8.261], [1.178, 1.371, 9.642], [9.001, 2.461, 3.489], [1.979, 5.427, 8.621], [13.343, 2.816, 6.156], [12.79, 7.926, 1.671], [4.116, 13.449, 10.61], [12.488, 3.837, 2.553], [2.458, 9.3, 5.78], [2.591, 1.948, 2.448], [1.709, 11.307, 1.722], [4.786, 9.596, 10.267], [12.702, 2.845, 10.273], [10.033, 10.053, 4.481], [6.28, 5.118, 2.962], [8.336, 4.001, 7.141], [0.065, 0.423, 12.972], [6.341, 9.146, 4.791], [6.18, 1.546, 0.004], [7.595, 9.002, 0.959], [10.854, 11.374, 0.501], [11.55, 6.259, 8.34], [10.264, 0.29, 6.296], [13.586, 5.95, 12.378]]}}, "structure_relaxed_by_dft": {"cubic_cell_side_angstrom": 13.784, "positions_angstrom": {"Ge": [[1.25, 3.311, 0.636], [11.678, 13.746, 0.546], [0.46, 11.301, 5.48], [11.553, 3.626, 13.71], [12.448, 10.877, 11.762], [11.615, 10.244, 2.504], [12.732, 7.152, 10.659], [9.851, 1.678, 9.006], [4.149, 10.85, 3.918], [9.904, 7.812, 0.372], [1.926, 13.646, 0.448], [6.537, 2.106, 7.827], [7.026, 8.381, 9.222], [4.162, 13.662, 13.006], [2.118, 5.239, 11.265], [13.457, 11.744, 3.185], [2.932, 3.1, 4.918], [1.28, 7.304, 4.05], [0.14, 4.505, 8.14], [4.52, 4.682, 13.729], [2.075, 7.296, 0.555], [7.439, 12.746, 0.224], [6.032, 2.144, 2.878]], "Se": [[12.896, 6.84, 5.231], [1.92, 13.124, 6.068], [11.275, 13.456, 9.761], [5.838, 6.95, 7.702], [9.506, 6.294, 3.957], [5.145, 11.477, 13.515], [7.72, 0.278, 8.774], [8.108, 11.807, 11.478], [2.705, 5.079, 1.733], [3.72, 6.821, 12.459], [2.836, 3.146, 12.364]], "Si": [[0.523, 0.64, 7.352], [6.864, 5.195, 8.754], [7.503, 10.353, 3.285], [8.532, 4.633, 2.651], [12.113, 13.553, 7.677], [5.938, 11.523, 11.296], [11.719, 6.142, 3.437]], "Te": [[5.527, 3.388, 9.851], [0.672, 8.92, 9.88], [10.74, 8.586, 11.62], [1.047, 9.865, 12.454], [9.247, 5.117, 0.161], [9.819, 1.411, 13.34], [4.293, 8.588, 2.307], [6.397, 12.599, 3.045], [7.181, 11.693, 6.906], [12.217, 0.236, 3.095], [8.193, 6.428, 10.501], [3.106, 5.777, 5.537], [4.795, 1.406, 6.038], [12.289, 11.096, 7.124], [8.844, 9.915, 8.139], [1.685, 1.203, 9.5], [8.743, 2.26, 3.312], [2.42, 5.792, 8.299], [0.349, 2.894, 6.001], [12.401, 7.856, 1.57], [4.556, 13.463, 10.437], [12.403, 3.883, 2.585], [2.082, 9.286, 5.765], [2.417, 1.527, 2.346], [1.688, 11.271, 1.585], [4.939, 9.582, 10.096], [13.365, 2.886, 10.049], [9.816, 10.398, 4.335], [6.081, 4.972, 2.795], [8.113, 3.994, 6.936], [13.659, 0.214, 12.635], [6.163, 9.486, 5.274], [6.169, 1.451, 13.754], [7.034, 8.624, 1.483], [10.684, 11.28, 0.255], [11.683, 5.832, 8.672], [10.648, 1.315, 6.412], [13.656, 5.825, 12.744]]}}, "run_times": ["a learned potential's quench at 0.5 K/ps in LAMMPS, 4 melts to a run, 4 runs (400 atoms): 4,224 to 4,235 s each on 4 vCPUs (AMD EPYC).", "a learned potential's quench of 6 small cells in LAMMPS (79 atoms): 141 s on 4 vCPUs (AMD EPYC).", "r²SCAN-D3 relaxation, 6 runs (78 to 80 atoms): 131 to 231 s each on 16 vCPUs (AMD EPYC, Intel Xeon).", "r²SCAN-D3 single point, 6 runs (78 to 80 atoms): 9 to 14 s each on 16 vCPUs (AMD EPYC, Intel Xeon).", "HSE06 single point, 6 runs (78 to 80 atoms): 26 to 69 s each on 16 vCPUs (AMD EPYC, Intel Xeon)."]}